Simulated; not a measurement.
{"property": "segregation of a dopant, solute or vacancy to a planar fault", "host": "Al", "host_structure": "fcc", "fault": "coherent twin boundary on (1 1 1)", "guest": "interstitial F", "series": ["Interstitials at the coherent twin boundary on (1 1 1) in fcc Al"], "definition": "A segregation energy is that of the cell with the guest at a site, less that with it at the reference, 6.3 Å from the fault's middle. A negative one means that the fault binds the guest.", "method": "r²SCAN in VASP 6.6.1, with plane waves and PAW, in a fixed periodic cell of 192 sites, in which the faults lie 18 Å apart and the guest 9.8 Å from its images. The learned potential PET-MAD, which knows no charge, relaxed 10 starts, in the empty spheres near the fault and far from it. r²SCAN relaxed every atom from 5 starts, among them the potential's lowest forms, with no shake to break a start's symmetry. It took the PAW files Al and F, and our own optimiser moved the atoms. Any Bader charges are critic2's, on VASP's grid, and any moments are within the PAW spheres. The plane waves had a cutoff of 500 eV, with Gaussian smearing of 0.2 eV, and energies are taken to zero width. It was relaxed on 4×4×1 k-points, and its energy is on 10×10×2. Each final structure was run with and without spin, on the coarser mesh, and the lower state kept. PBEsol and RPBE repeated the main sites as single points on r²SCAN's structures, at 500 and 500 eV. The structures were scaled by 1.007 for PBEsol and 1.018 for RPBE, which brings the pure host to that functional's own volume. There is no spin–orbit coupling, and no vibration or temperature. Neighbours are listed out to 3.44 Å, or to 1.22 times the nearest one's distance if that is more. The clean fault's and the perfect crystal's values are from smaller cells, with their own meshes and cutoffs.", "known_errors": "These segregation energies haven't been checked against measurements. Wider or longer cells, or denser k-meshes, moved the energies of ten substitutional solutes in nonmagnetic elemental metals by 0.005 eV (5%) on average, and at most by 0.02. Larger cells weren't tried in compounds. A search with three times the starts and no symmetry changed one of 13 cases drawn at random, none of them an interstitial, by over 0.01 eV. That was Ni in TiN, by 0.06, which can leave its site in several directions. A metal's expansion is an estimate, corrected by the finer mesh's stress and a guessed stiffness, and can differ by 0.05 Å from its relaxed structure's. Any checks and tests that are quoted were made in another program, our DFT code, on like cells. On six nonmagnetic solutes in metals, the two programs' segregation energies differed on average by 0.005 eV (6%) in r²SCAN, and 0.006 (9%) in PBEsol and RPBE.", "segregation_energy_on_the_lowest_site_found_in_the_fault's_own_layers_eV": {"r2SCAN": -0.024, "PBEsol": -0.027, "RPBE": -0.027}, "agreement": "The methods agree on the sign. They span 0.003, or 12% of their mean size.", "sites": [{"height_ang": 0.0, "segregation_energy_eV": {"r2SCAN": 0.169}, "r2SCAN": {"neighbours_ang": "3 Al at 1.933, 2 Al at 2.595, 3 Al at 3.242", "bader_charge_e": -1.1, "segregation_on_the_coarser_mesh_eV": 0.19}}, {"height_ang": -1.72, "segregation_energy_eV": {"r2SCAN": -0.024, "PBEsol": -0.027, "RPBE": -0.027}, "r2SCAN": {"neighbours_ang": "3 Al at 1.997, 1 Al at 2.004, 3 Al at 3.282, 6 Al at 3.302, 3 Al at 3.343", "bader_charge_e": -1.1, "segregation_on_the_coarser_mesh_eV": -0.036}}, {"height_ang": -2.93, "segregation_energy_eV": {"r2SCAN": -0.012}, "r2SCAN": {"neighbours_ang": "1 Al at 1.978, 3 Al at 2.002, 3 Al at 3.280, 6 Al at 3.291, 3 Al at 3.353", "bader_charge_e": -1.1, "segregation_on_the_coarser_mesh_eV": -0.023}}, {"height_ang": -4.06, "segregation_energy_eV": {"r2SCAN": -0.018}, "r2SCAN": {"neighbours_ang": "3 Al at 1.983, 1 Al at 2.028, 3 Al at 3.276, 9 Al at 3.312", "bader_charge_e": -1.1, "segregation_on_the_coarser_mesh_eV": -0.029}}, {"height_ang": -6.34, "role": "the reference", "stands_at_eV": 0.0, "r2SCAN": {"neighbours_ang": "4 Al at 1.995, 3 Al at 3.282, 6 Al at 3.303, 3 Al at 3.328", "bader_charge_e": -1.1}}], "relaxation_volume_at_the_reference_from_the_cell's_pressure_r2SCAN_ang3": 13.2, "clean_fault_r2SCAN": {"energy_mJ_per_m2": 64.7, "expansion_along_the_normal_ang": 0.02, "volume_for_each_site_ang3": 15.91}, "perfect_crystal_r2SCAN": {"space_group": "Fm-3m (225)", "unstrained_cell_to_which_the_indices_refer": {"a_ang": 3.989, "b_ang": 3.989, "c_ang": 3.989, "alpha": 90.0, "beta": 90.0, "gamma": 90.0}, "bulk_modulus_at_fixed_shape_and_sites_GPa": 93}, "structures_r2SCAN": {"about": "The atoms are those nearest the guest, in Å from it, with z along the fault's normal.", "cell_ang": [[8.462, -4.885, 0.0], [0.0, 9.771, 0.0], [0.0, 0.0, 36.941]], "at_a_height_of_-1.72_ang": ["F 0.000 0.000 0.000", "Al -1.617 -0.933 -0.709", "Al 0.000 1.867 -0.709", "Al 1.617 -0.933 -0.709", "Al 0.000 0.000 2.004", "Al 2.791 1.611 -0.620", "Al 0.000 -3.223 -0.620", "Al -2.791 1.611 -0.620", "Al 1.403 2.442 1.724", "Al 2.816 -0.006 1.724", "Al -1.414 -2.436 1.724", "Al 1.414 -2.436 1.724", "Al -2.816 -0.006 1.724", "Al -1.403 2.442 1.724", "Al 1.408 0.813 -2.921", "Al 0.000 -1.626 -2.921", "Al -1.408 0.813 -2.921", "Al -1.413 4.143 -0.619", "Al 2.881 -3.295 -0.619", "Al -1.435 -0.829 4.131", "Al 0.000 1.657 4.131", "Al 1.435 -0.829 4.131", "Al -2.869 -1.657 -2.984", "Al 2.869 -1.657 -2.984", "Al 0.000 3.313 -2.984", "Al 4.219 2.436 1.723", "Al 0.000 -4.872 1.723", "Al -4.219 2.436 1.723", "Al 2.800 3.253 -2.938", "Al 4.217 0.799 -2.938"], "at_the_reference": ["F 0.000 0.000 0.000", "Al -1.622 -0.936 -0.687", "Al 0.000 1.872 -0.687", "Al 1.622 -0.936 -0.687", "Al 0.000 0.000 1.997", "Al 2.794 1.613 -0.602", "Al 0.000 -3.227 -0.602", "Al -2.794 1.613 -0.602", "Al 1.398 2.444 1.728", "Al 2.815 -0.011 1.728", "Al -1.418 -2.432 1.728", "Al 1.418 -2.432 1.728", "Al -2.815 -0.011 1.728", "Al -1.398 2.444 1.728", "Al -1.411 0.814 -2.902", "Al 0.000 -1.629 -2.902", "Al 1.411 0.814 -2.902", "Al -1.414 4.143 -0.597", "Al 2.881 -3.296 -0.597", "Al -1.431 0.826 4.113", "Al 0.000 -1.653 4.113", "Al 1.431 0.826 4.113", "Al -2.868 -1.656 -2.967", "Al 2.868 -1.656 -2.967", "Al 0.000 3.311 -2.967", "Al 4.213 2.432 1.729", "Al 0.000 -4.864 1.729", "Al -4.213 2.432 1.729", "Al -2.827 -1.632 4.041", "Al 2.827 -1.632 4.041"]}, "run_times": ["r²SCAN relaxation of the perfect crystal, in VASP (1 atoms): 258 s on 16 vCPUs (AMD EPYC).", "r²SCAN relaxation of a fault, with single points of it and of the perfect crystal, in VASP (16 atoms): 1,008 s on 32 vCPUs (AMD EPYC).", "a search of a guest's sites and forms on the learned potential PET-MAD (192 atoms): 72 s on 16 vCPUs (AMD EPYC).", "r²SCAN runs of the wide cell without a guest, in VASP, 2 runs (192 atoms): 6,340 to 6,862 s each on 32 vCPUs (AMD EPYC).", "r²SCAN relaxation and single point of a guest at one site, in VASP, 5 runs (193 atoms): 11,208 to 18,448 s each on 32 vCPUs (AMD EPYC).", "PBEsol search for the perfect crystal's volume, in VASP (1 atoms): 50 s on 16 vCPUs (AMD EPYC).", "PBEsol single points on r²SCAN's structures, in VASP, 2 runs (193 atoms): 3,337 to 5,273 s each on 32 vCPUs (AMD EPYC, Intel Xeon).", "RPBE search for the perfect crystal's volume, in VASP (1 atoms): 55 s on 16 vCPUs (AMD EPYC).", "RPBE single points on r²SCAN's structures, in VASP, 2 runs (193 atoms): 5,639 to 6,172 s each on 32 vCPUs (AMD EPYC)."]}